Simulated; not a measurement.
{"series": "The size of In on a site of Hf in crystals with a gap, at the charge -1", "what_changes": "the host", "about": "These values are gathered from the members' own records, and the series may have further members that aren't given here. A pair of members is compared in the methods that have both. The methods disagree on it if two put it in opposite orders, each by more than any stated margin, and it's otherwise too close to tell if one is within that margin. Signs are counted likewise. A percentage is null where the mean size is within the margin. Agreement between methods doesn't show that they're right.", "quantities": [{"quantity": "the relaxation volume with the Fermi level tied to the valence band's edge, in Å³", "methods_and_checks": ["Plane-wave PAW DFT, from supercells' stresses, with each method on its own lattice. Against measurements, and as a share of their mean size, HSE06 missed the volumes of 12 dopants in Si, Ge, GaAs and diamond by 20% on average, the pressure shifts of 16 levels in Si, Ge, GaAs and InP by 19%, and the traceless dipoles of 6 defects in Si and diamond by 26%, with every clear sign right. Most of those levels' shifts are largely the band's own. No other host was checked, and so no oxide or nitride."], "members": [{"member": "monoclinic HfO2", "HSE06": 3.5, "DD-r²SCAN": 4.0, "r²SCAN": 4.2}, {"member": "polar orthorhombic HfO2", "HSE06": 3.8, "DD-r²SCAN": 3.6, "r²SCAN": 3.8}], "agreement": {"margin": 0.7, "all methods": {"on_each_member's_sign": {"agree": 2, "disagree": 0}, "on_each_pair's_order": {"agree": 0, "disagree": 0, "too_close_to_tell": 1}}, "DD-r²SCAN against HSE06": {"on_each_member's_sign": {"agree": 2, "disagree": 0}, "on_each_pair's_order": {"agree": 0, "disagree": 0, "too_close_to_tell": 1}, "mean_difference": 0.15, "mean_absolute_difference_as_percent_of_the_mean_size": 9.6, "mean_absolute_difference_in_changes_between_members_as_percent_of_their_mean_size": null}, "r²SCAN against HSE06": {"on_each_member's_sign": {"agree": 2, "disagree": 0}, "on_each_pair's_order": {"agree": 0, "disagree": 0, "too_close_to_tell": 1}, "mean_difference": 0.35, "mean_absolute_difference_as_percent_of_the_mean_size": 9.6, "mean_absolute_difference_in_changes_between_members_as_percent_of_their_mean_size": null}}}]}